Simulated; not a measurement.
{"material": "Pm-3m Sr₃BiN(100) on P2₁/c TaON(100)", "family": "junctions of semiconductors and insulators", "design": {"substrate": "TaON", "film": "Sr3BiN", "fit": 1}, "method": "One abrupt interface between two stoichiometric slabs in vacuum, at 0 K, with the film strained to the substrate. Indices are on the axes of each space group's standard setting. Each crystal was relaxed beforehand in r²SCAN+rVV10 in VASP. The learned potential PET-MAD ranked its faces and endings, and with D3 chose the arrangement, and but for magnetic metals and some other magnets set the film's thinning and inner displacements and each slab's far face, which DFT holds as they are. r²SCAN+rVV10 in our DFT code (PAW, 480 eV, dipole correction) relaxed up to 6 Å on each side of the interface, and the same atoms of each slab alone, for up to three pairs of endings. The values are those of the pair with the highest work of separation less the cost of its two cuts, which is the potential's less what the bare slabs gain in DFT. Band edges are those of the unstrained bulk crystals in HSE06, plus any spin–orbit shift, lined up by the atoms' potentials in each slab's middle, and followed to the interface along any field there. The spin–orbit shifts of Sr₃BiN are HSE06's own, on that build. They're how far the whole zone's edges move, against the mean potential, when the coupling is turned on. The spin–orbit shifts of TaON are from r²SCAN in VASP.", "check_against_measurements": {"summary": "The valence offsets were compared with published measurements on 103 pairs, whatever face was measured, and the conduction offsets on 40, many of them derived from measured gaps. They were 0.91 and 0.93 eV off (root mean square). Half of the valence offsets were within 0.38 eV, but 19 missed by over 1 eV, and the worst by 3.9 eV. Sorted afterwards, those with a face that is said to be made neutral by a partly filled plane, or with a warning of a field, did no better than predicting no change, and those with a gap of over 6 eV were about 1.2 eV off. The work and the dipole are unchecked. About a fifth of the library was added after this comparison: most of its magnets, ordered alloys and semimetals, every crystal of over 24 atoms, and those with Pr, Nd or a noble gas.", "properties": {"valence offset": {"bar": "missed, with a mean error in a change of 0.92 eV, against a bar of 0.35 and 1.76 for predicting no change", "least_change_taken_as_resolved": "0.95 eV"}, "conduction offset": {"bar": "missed, with a mean error in a change of 0.70 eV, against a bar of 0.35 and 1.42 for predicting no change", "least_change_taken_as_resolved": "0.95 eV"}}}, "warnings": ["Nothing tests how far the two crystals would react in time, or whether this interface could be grown. Other faces, endings or oxygen contents can give very different values."], "caution": "Some of these results are doubtful; see the notes after them.", "substrate": {"formula": "TaON", "space_group": "P2_1/c", "lattice_lengths_A": [4.957, 5.031, 5.174], "face": "(100)", "cells_in_the_ending": 1, "outer_planes_before_relaxing": "O₂, Ta₂ at 1.1 Å, N₂ at 1.9 Å, N₂ at 2.4 Å", "on_the_relaxed_bare_face": "each element's outermost atom lies at a depth of 0.0 Å for O, 1.1 Å for Ta and 1.7 Å for N", "hse06_gap_eV": 3.08, "r2scan_rvv10_gap_without_spin_orbit_coupling_eV": 2.31, "spin_orbit_coupling_included": true, "bare_ionisation_energy_eV": 7.83, "bare_electron_affinity_eV": 4.75}, "film": {"formula": "Sr3BiN", "space_group": "Pm-3m", "lattice_lengths_A": [5.209, 5.209, 5.209], "face": "(100)", "cells_in_the_ending": 2, "outer_planes_before_relaxing": "Sr₂N, Sr₂Bi₂ at 2.6 Å", "on_the_relaxed_bare_face": "each element's outermost atom lies at a depth of 0.0 Å for Sr, 0.1 Å for N and 2.4 Å for Bi", "note": "The lattice lengths are the unstrained crystal's, and the bare levels the strained film's.", "hse06_gap_eV": 0.58, "r2scan_rvv10_gap_without_spin_orbit_coupling_eV": 0.55, "spin_orbit_coupling_included": true, "bare_ionisation_energy_eV": 1.92, "bare_electron_affinity_eV": 1.35}, "fit": "2 cells of Sr₃BiN(100) on 2 of TaON(100), with [001] along [001], in 52.1 Å² and 146 atoms; the film is strained by −0.7% and −3.4% in the plane and +1.2% along its normal", "values": {"valence_offset_eV": 2.02, "conduction_offset_eV": -0.48, "work_of_separation_J_per_m2": 1.95, "shortest_distance_across_A": 1.87, "interface_dipole_eV": -3.88, "alignment": "straddling (type I), with the lower conduction edge in Sr₃BiN and the higher valence edge in Sr₃BiN"}, "standard_errors": {}, "definitions": {"valence_offset_eV": "The film's valence edge less the substrate's.", "conduction_offset_eV": "The film's conduction edge less the substrate's.", "work_of_separation_J_per_m2": "The energy to part the interface into two relaxed slabs, with the film still strained.", "shortest_distance_across_A": "The shortest distance between an atom of the substrate and one of the film.", "interface_dipole_eV": "How far joining raises the film's levels against the substrate's, from where a common vacuum level puts them."}, "search": ["the learned potential PET-MAD, with D3's dispersion, relaxed 32 placings, and has a work of separation of 1.92 J/m² for this one", "TaON ends, before relaxing and in one cell of its face, in O₂, Ta₂ at 1.1 Å, N₂ at 1.9 Å, N₂ at 2.4 Å", "Sr₃BiN(100) is made neutral by a partly filled outer plane, and ends, before relaxing and in 2 cells of its face, in Sr₂N, Sr₂Bi₂ at 2.6 Å"], "other_endings": [], "bonding": "shortest distance across 1.87 Å (N–Ta, the film's atom first); contacts within 1.17 times their covalent radii and 0.7 Å of both atoms' shortest: N–Ta 1.9 per nm² at 1.87 Å, Sr–O 7.7 per nm² at 2.35–2.36 Å", "structure": {"cell_A": [[0.0, 5.174, 0.0], [-10.063, 0.0, 0.0], [0.0, 0.0, 60.48]], "symbols": "O O Ta Ta N N N N Ta Ta O O O O Ta Ta N N N N Ta Ta O O O O Ta Ta N N N N Ta Ta O O O O Ta Ta N N N N Ta Ta O O O O Ta Ta N N N N Ta Ta O O O O Ta Ta N N N N Ta Ta O O O O Ta Ta N N N N Ta Ta O O O O Ta Ta N N N N Ta Ta O O Sr Sr N Sr Bi Sr Bi Sr Sr N Sr Sr N Sr Bi Sr Bi Sr Sr N Sr Sr N Sr Bi Sr Bi Sr Sr N Sr Sr N Sr Bi Sr Bi Sr Sr N Sr Sr N Sr Bi Sr Bi Sr Sr N", "substrate_atoms": 96, "positions_from_the_learned_potential_A": [[-3.86, 0.21, 6.88], [-3.68, 2.8, 6.88], [-4.67, 3.99, 8.02], [-2.87, 1.4, 8.02], [-1.26, 0.17, 8.61], [-1.25, 2.76, 8.61], [-3.74, 0.06, 9.36], [-3.81, 2.64, 9.36], [-0.28, 1.4, 9.98], [-2.24, 3.99, 9.98], [-0.88, 4.88, 11.1], [-1.64, 2.29, 11.1], [-4.17, 1.37, 11.76], [-3.37, 3.96, 11.76], [-4.81, 4.83, 12.86], [-2.74, 2.24, 12.86], [-1.29, 1.0, 13.59], [-1.23, 3.58, 13.59], [-3.74, 0.89, 14.15], [-3.81, 3.47, 14.15], [-0.22, 2.23, 14.88], [-2.29, 4.81, 14.88], [-0.86, 0.5, 16.01], [-1.65, 3.08, 16.01], [-4.17, 2.21, 16.62], [-3.38, 4.8, 16.62], [-4.81, 0.48, 17.75], [-2.74, 3.06, 17.75], [-1.29, 1.82, 18.48], [-1.23, 4.41, 18.48], [-3.74, 1.71, 19.04], [-3.81, 4.3, 19.04], [-0.22, 3.05, 19.77], [-2.29, 0.46, 19.77], [-0.86, 1.31, 20.88], [-1.68, 3.89, 20.87], [-4.13, 3.01, 21.55], [-3.37, 0.42, 21.55], [-4.69, 1.34, 22.66], [-2.72, 3.9, 22.7], [-1.35, 2.59, 23.37], [-1.19, 5.13, 23.23], [-3.84, 2.6, 24.11], [-3.76, 5.15, 24.08], [-0.27, 3.86, 24.51], [-2.39, 1.36, 25.18], [-0.98, 2.63, 25.89], [-1.1, 5.13, 25.79], [-8.89, 0.21, 6.88], [-8.71, 2.8, 6.88], [-9.71, 3.99, 8.02], [-7.91, 1.4, 8.02], [-6.3, 0.17, 8.61], [-6.28, 2.76, 8.61], [-8.77, 0.06, 9.36], [-8.84, 2.64, 9.36], [-5.31, 1.4, 9.98], [-7.27, 3.99, 9.98], [-5.91, 4.88, 11.1], [-6.67, 2.29, 11.1], [-9.21, 1.37, 11.76], [-8.4, 3.96, 11.76], [-9.84, 4.83, 12.86], [-7.77, 2.24, 12.86], [-6.32, 1.0, 13.59], [-6.26, 3.58, 13.59], [-8.77, 0.89, 14.15], [-8.84, 3.47, 14.15], [-5.26, 2.23, 14.88], [-7.32, 4.81, 14.88], [-5.9, 0.5, 16.01], [-6.68, 3.08, 16.01], [-9.2, 2.21, 16.62], [-8.41, 4.8, 16.62], [-9.84, 0.48, 17.75], [-7.77, 3.06, 17.75], [-6.32, 1.82, 18.48], [-6.26, 4.41, 18.48], [-8.77, 1.71, 19.04], [-8.84, 4.3, 19.04], [-5.26, 3.05, 19.77], [-7.32, 0.46, 19.77], [-5.86, 1.33, 20.87], [-6.7, 3.91, 20.86], [-9.23, 3.02, 21.52], [-8.44, 0.44, 21.52], [-9.93, 1.28, 22.67], [-7.84, 3.91, 22.56], [-6.34, 2.65, 23.22], [-6.23, 0.07, 23.22], [-8.8, 2.55, 23.96], [-8.77, 5.14, 23.98], [-5.39, 3.92, 24.52], [-7.24, 1.32, 24.48], [-6.4, 2.62, 25.75], [-6.33, 0.01, 25.76], [-0.35, 1.4, 53.54], [-7.54, 3.99, 53.6], [-8.2, 1.4, 53.53], [-7.85, 1.4, 51.07], [-0.61, 3.99, 51.16], [-3.3, 1.4, 50.97], [-5.58, 3.99, 50.8], [-0.57, 1.4, 48.53], [-8.16, 3.99, 48.43], [-8.15, 1.4, 48.34], [-5.64, 1.4, 48.3], [-3.08, 3.99, 48.42], [-3.1, 1.4, 48.49], [-8.14, 1.4, 45.78], [-0.59, 3.99, 45.78], [-3.11, 1.4, 45.78], [-5.62, 3.99, 45.78], [-0.59, 1.4, 43.15], [-8.14, 3.99, 43.15], [-8.14, 1.4, 43.15], [-5.62, 1.4, 43.15], [-3.11, 3.99, 43.15], [-3.11, 1.4, 43.15], [-8.14, 1.4, 40.51], [-0.59, 3.99, 40.51], [-3.11, 1.4, 40.51], [-5.62, 3.99, 40.51], [-0.59, 1.4, 37.88], [-8.14, 3.99, 37.88], [-8.14, 1.4, 37.88], [-5.62, 1.4, 37.88], [-3.11, 3.99, 37.88], [-3.11, 1.4, 37.88], [-8.14, 1.4, 35.24], [-0.59, 3.99, 35.24], [-3.11, 1.4, 35.24], [-5.62, 3.99, 35.24], [-0.59, 1.4, 32.74], [-8.08, 3.99, 32.58], [-8.14, 1.4, 32.51], [-5.61, 1.4, 32.47], [-3.14, 3.98, 32.63], [-3.1, 1.4, 32.6], [-8.37, 1.42, 30.02], [-0.58, 3.99, 30.31], [-2.9, 1.38, 30.04], [-5.55, 3.97, 29.97], [-5.5, 1.35, 27.47], [-2.28, 3.92, 27.38], [-3.19, 1.4, 26.88]], "relaxed_positions_A": [[-3.86, 0.21, 6.88], [-3.68, 2.8, 6.88], [-4.67, 3.99, 8.02], [-2.87, 1.4, 8.02], [-1.26, 0.17, 8.61], [-1.25, 2.76, 8.61], [-3.74, 0.06, 9.36], [-3.81, 2.64, 9.36], [-0.28, 1.4, 9.98], [-2.24, 3.99, 9.98], [-0.88, 4.88, 11.1], [-1.64, 2.29, 11.1], [-4.17, 1.37, 11.76], [-3.37, 3.96, 11.76], [-4.81, 4.83, 12.86], [-2.74, 2.24, 12.86], [-1.29, 1.0, 13.59], [-1.23, 3.58, 13.59], [-3.74, 0.89, 14.15], [-3.81, 3.47, 14.15], [-0.22, 2.23, 14.88], [-2.29, 4.81, 14.88], [-0.86, 0.5, 16.01], [-1.65, 3.08, 16.01], [-4.17, 2.21, 16.62], [-3.38, 4.8, 16.62], [-4.81, 0.48, 17.75], [-2.74, 3.06, 17.75], [-1.29, 1.82, 18.48], [-1.23, 4.41, 18.48], [-3.74, 1.71, 19.04], [-3.81, 4.3, 19.04], [-0.22, 3.05, 19.77], [-2.29, 0.46, 19.77], [-0.85, 1.31, 20.88], [-1.69, 3.86, 20.86], [-4.15, 3.03, 21.54], [-3.36, 0.44, 21.54], [-4.69, 1.33, 22.65], [-2.71, 3.87, 22.68], [-1.36, 2.55, 23.37], [-1.14, 5.07, 23.15], [-3.85, 2.61, 24.08], [-3.75, 5.16, 24.07], [-0.28, 3.91, 24.5], [-2.45, 1.43, 25.23], [-1.05, 2.71, 25.89], [-1.14, 5.2, 25.74], [-8.89, 0.21, 6.88], [-8.71, 2.8, 6.88], [-9.71, 3.99, 8.02], [-7.91, 1.4, 8.02], [-6.3, 0.17, 8.61], [-6.28, 2.76, 8.61], [-8.77, 0.06, 9.36], [-8.84, 2.64, 9.36], [-5.31, 1.4, 9.98], [-7.27, 3.99, 9.98], [-5.91, 4.88, 11.1], [-6.67, 2.29, 11.1], [-9.21, 1.37, 11.76], [-8.4, 3.96, 11.76], [-9.84, 4.83, 12.86], [-7.77, 2.24, 12.86], [-6.32, 1.0, 13.59], [-6.26, 3.58, 13.59], [-8.77, 0.89, 14.15], [-8.84, 3.47, 14.15], [-5.26, 2.23, 14.88], [-7.32, 4.81, 14.88], [-5.9, 0.5, 16.01], [-6.68, 3.08, 16.01], [-9.2, 2.21, 16.62], [-8.41, 4.8, 16.62], [-9.84, 0.48, 17.75], [-7.77, 3.06, 17.75], [-6.32, 1.82, 18.48], [-6.26, 4.41, 18.48], [-8.77, 1.71, 19.04], [-8.84, 4.3, 19.04], [-5.26, 3.05, 19.77], [-7.32, 0.46, 19.77], [-5.86, 1.32, 20.88], [-6.7, 3.9, 20.87], [-9.23, 3.03, 21.52], [-8.42, 0.45, 21.53], [-9.92, 1.3, 22.67], [-7.84, 3.92, 22.58], [-6.33, 2.66, 23.22], [-6.22, 0.07, 23.22], [-8.8, 2.58, 23.97], [-8.76, 5.18, 24.03], [-5.39, 3.94, 24.52], [-7.24, 1.35, 24.49], [-6.4, 2.64, 25.75], [-6.31, 0.05, 25.76], [-0.34, 1.41, 53.64], [-7.53, 4.0, 53.71], [-8.19, 1.41, 53.64], [-7.84, 1.41, 51.18], [-0.6, 4.0, 51.26], [-3.29, 1.41, 51.07], [-5.57, 4.0, 50.9], [-0.56, 1.41, 48.63], [-8.15, 4.0, 48.53], [-8.14, 1.41, 48.44], [-5.63, 1.41, 48.41], [-3.07, 4.0, 48.52], [-3.09, 1.41, 48.59], [-8.13, 1.41, 45.89], [-0.58, 4.0, 45.89], [-3.1, 1.41, 45.89], [-5.61, 4.0, 45.89], [-0.58, 1.41, 43.25], [-8.13, 4.0, 43.25], [-8.13, 1.41, 43.25], [-5.61, 1.41, 43.25], [-3.1, 4.0, 43.25], [-3.1, 1.41, 43.25], [-8.13, 1.41, 40.62], [-0.58, 4.0, 40.62], [-3.1, 1.41, 40.62], [-5.61, 4.0, 40.62], [-0.58, 1.41, 37.98], [-8.13, 4.0, 37.98], [-8.13, 1.41, 37.98], [-5.61, 1.41, 37.98], [-3.1, 4.0, 37.98], [-3.1, 1.41, 37.98], [-8.13, 1.41, 35.35], [-0.58, 4.0, 35.35], [-3.1, 1.41, 35.35], [-5.61, 4.0, 35.35], [-0.59, 1.41, 32.83], [-8.1, 4.0, 32.7], [-8.13, 1.41, 32.62], [-5.61, 1.41, 32.61], [-3.12, 4.0, 32.73], [-3.1, 1.41, 32.68], [-8.34, 1.42, 30.16], [-0.57, 4.0, 30.36], [-2.94, 1.42, 30.18], [-5.56, 4.0, 30.06], [-5.54, 1.39, 27.55], [-2.26, 4.0, 27.45], [-3.23, 1.47, 26.92]], "largest_force_eV_per_A": 0.038}, "notes_on_the_results": {"warnings": ["Sr₃BiN's bare levels, and so the dipole, are those of its partly filled plane, and may be far from a real surface's. So may the line-up, where the crystals hardly bond.", "The comparison with measurements had no search of the whole zone, and took every spin–orbit shift from r²SCAN, so it doesn't test how the edges of Sr₃BiN are found here."]}, "run_times": ["structure search with the learned potential PET-MAD and D3 (146 atoms): 351 s on 16 vCPUs (AMD EPYC).", "r²SCAN+rVV10 potentials and edges of a bulk crystal in our DFT code, 2 runs (5 to 12 atoms): 5 to 6 s each on 16 vCPUs (AMD EPYC).", "HSE06 band edges of a bulk crystal in our DFT code, 2 runs (5 to 12 atoms): 6 to 8 s each on 16 vCPUs (AMD EPYC).", "r²SCAN+rVV10 relaxation of a slab in our DFT code, 3 runs (50 to 146 atoms): 91 to 949 s each on 16 vCPUs (AMD EPYC, Intel Xeon).", "r²SCAN+rVV10 single point of a slab in our DFT code, 3 runs (50 to 146 atoms): 29 to 162 s each on 16 vCPUs (AMD EPYC).", "HSE06 band edges of TaON, at listed points and over the zone, in our DFT code (12 atoms): 16 s on 16 vCPUs (Intel Xeon).", "HSE06 band edges of Sr₃BiN, at listed points and over the zone, in our DFT code (5 atoms): 8 s on 16 vCPUs (AMD EPYC).", "HSE06 band edges of Sr₃BiN over the zone, without and with spin–orbit coupling, each started from r²SCAN, in our DFT code (5 atoms): 65 s on 16 vCPUs (Intel Xeon)."]}